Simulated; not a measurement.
{"formula": "Ca2Sc2Si2O", "space_group": "I4/mmm", "property": "plasma frequency and Fermi velocity", "method": {"name": "r²SCAN", "program": "The DFT code and BoltzTraP2 26.3.1", "known_error": "In our tests on 28 metals, its plasma frequencies missed the measured ones by 13% in the median and were mostly too high, most of all in the magnets Fe and FeSn, at 1.7 and 2.6 times the measured."}, "notes": ["BoltzTraP2 interpolated the bands from 335 irreducible k-points. The sums over the Fermi surface are at 300 K, without spin–orbit coupling. The plasma frequency is Drude's, unscreened. All electrons are taken to have one mean free path λ, which isn't calculated. Correlations that make electrons heavier are left out."], "caution": "Some of these results are doubtful; see the notes after them.", "structure": {"cell": {"a": 4.308, "c": 15.423}, "sites": [["Ca", "4e", 0, 0, 0.1716], ["Sc", "4c", 0, 0.5, 0], ["Si", "4e", 0, 0, 0.3762], ["O", "2a", 0, 0, 0]], "relaxed_in": "r²SCAN", "starting_structure": "a guess, made by putting other elements into a known structure and scaling its cell"}, "values": {"plasma_frequency_eV": 1.32, "rms_fermi_velocity_1e5_m_per_s": 3.78, "resistivity_times_mean_free_path_1e-16_ohm_m2": 117, "lowest_plasma_frequency_eV": 1.09, "highest_plasma_frequency_eV": 1.43, "resistivity_times_mean_free_path_along_best_axis_1e-16_ohm_m2": 102, "resistivity_times_mean_free_path_along_worst_axis_1e-16_ohm_m2": 162}, "ground_state": {"method": "r²SCAN", "program": "dft", "energy_above_hull_meV_per_atom": 0, "magnetic_order": "none"}, "notes_on_the_results": {"notes": ["The plasma frequency is 1.43 eV in the ab plane and 1.09 along c, with a root mean square of 1.32. On their own k-mesh, these sums have 0.096 states per eV and atom at the Fermi level.", "The resistivity times λ is 102 × 10⁻¹⁶ Ω m² in the ab plane and 162 along c, with a harmonic mean of 117.", "In this method it has few carriers, whose number rests on a slight overlap of the bands, so these figures are only rough.", "The remaining notes are on the crystal's structure and ground state.", "The ground state's bands, in r²SCAN, touch or overlap only slightly, and that functional can close a real gap."]}, "run_times": {"this_property": ["r²SCAN single point with band energies, 2 runs (7 atoms, 400 k-points): 13 s (bands at 60 k-points) and 16 s (bands at 161 k-points) on 4 vCPUs (AMD EPYC).", "r²SCAN single point with band energies, 3 runs (7 atoms, 400 k-points): from 8 s (bands at 320 k-points) to 11 s (bands at 335 k-points) on 16 vCPUs (AMD EPYC), summing to 30 s.", "BoltzTraP2, band interpolation and Boltzmann transport, 3 runs (7 atoms, 5 bands): from 3 s (60 irreducible k-points) to 5 s (335 irreducible k-points) on 4 vCPUs (AMD EPYC), summing to 12 s.", "Together these used 11 vCPU-minutes."]}}